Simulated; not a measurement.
{"series": "Thermal ALD on NiAl(100) from Ni(CO)4", "what_changes": "the co-reactant", "about": "These values are gathered from the members' own records, and the series may have further members that aren't given here. A pair of members is compared in the methods that have both. The methods disagree on it if two put it in opposite orders, each by more than any stated margin, and it's otherwise too close to tell if one is within that margin. Signs are counted likewise. A percentage is null where the mean size is within the margin. Agreement between methods doesn't show that they're right.", "quantities": [{"quantity": "the width of the film's window of self-limited growth up to 400 °C, in K (25 for each temperature in it)", "methods_and_checks": ["Our own mean-field simulations of thermal ALD on one face of the film, every 25 °C from 50 to 650 °C, with rate constants from plane-wave DFT: rev-vdW-DF2's structures and vibrations, and each functional's single points. Doses are 10 Pa of the precursor for 2 s and 100 Pa of each co-reactant for 10 s. optB88-vdW is close kin to rev-vdW-DF2, and RPBE has no dispersion, which can give a molecule a false barrier to landing. The model has only the film's own surface and buries free carbon only where a quantity says so, so it can miss the decomposition that ends a real window. It assumes that by-products never return, so that an uphill cycle can run, that a dose of Si or B limits itself, and that just one layer of a compound film can react in a cycle, and mixes freely. It also assumes that H and a co-reactant's own species don't crowd the precursor's, though in DFT's layers they do. Many windows rest on that, so a note gives rev-vdW-DF2's value with shared crowding where it differs. Each cycle has its own list of steps, whose choice can change a carbon-bearing precursor's growth hundreds of times, and decide whether there is any. A full layer can jam, since a step's products need their whole size in it, which can give a false lack of growth. Growth can be very sensitive to those sizes: making one residue 7% smaller cut one cycle's a hundredfold, and giving fragments that differ only in H their own sizes, in place of one, moved some onsets by over 200 K, in several functionals alike. Growth counts as the film's where it's near its composition, the precursor doesn't go on depositing with its residues, and no one foreign solid stays favoured, with over one atom a nm² of its foreign elements on the face, through all the doses (in unlimited growth, the precursor's) of the last cycle, or of most of the last ones where they swing. One usually is after some dose, so a real film may be impure. Growth doesn't count as self-limited where a longer dose of the precursor, or of a co-reactant with Al or Zn, was found to raise the deposit steeply, to several layers. All four functionals put every checked deposition from a halide, a carbonyl or RuO4 too far uphill, by about half of its enthalpy's mean size, so a lack of growth, or etching, may be false even where they agree. This model missed our pass mark against published processes (70% of each outcome right, and temperatures within 50 K, better than guessing their median and 75% in order). So did an earlier version, whose cases guided its changes. It ran at its own doses, on flat faces, and is fitted to no case, but wasn't built blind to any. Growth counted, self-limited or not, at any temperature that the paper tried, unless one foreign solid stayed favoured. The figures are rev-vdW-DF2's. Its new cases are too few for a pass. Of 6 processes that grew the metal, it grew it in 3, but all of those are just old cases with one more dose. In 6 that grew an oxide or a nitride, it grew no metal, but nothing else either. For 7 precursors, its temperatures of decomposition were a mean 219 K from the published ones (42% of the absolute temperature; +162 K with its sign), or 120 K (23%; +40 K) if their carbon can become graphite, against 85 K for guessing their median. Many of the published ones are only upper bounds, and one is disputed. On the old cases, which are no test of the changes, it grew the metal in 19 of the 24 that did (RPBE in 4, and rev-vdW-DF2 in 2 if every adsorbate crowds every other), and wrongly in 3 of the 11 that didn't. It was off by 78 K (16%; +58 K) in 18 lowest reported temperatures of growth, against 47 K for guessing, and by 267 K (50%; +255 K) in 8 of decomposition, or 126 K (24%; +37 K) with graphite, against 86 K. Temperatures outside 50 to 650 °C count as those ends, and without graphite 9 of the 15 precursors didn't decompose below 650 °C. Most of the processes that grew the metal burn the ligands of Ru, Rh or Ir, and none confirms the model's growth from a chloride, or of a silicide or an aluminide. The model also missed our pass mark on published processes for Co, Cu, Ni, Pt, W and four nitrides, with no silicide or aluminide among them. They were listed beforehand, but the model was then changed after runs on closely related cycles, and a few weren't calculated. In rev-vdW-DF2 it grew the metal in 13 of 15 that did (7 if every adsorbate crowds every other, and 4 in RPBE), though two of those were only a Cu precursor's own decomposition. The count stayed at 13 until more of nitrogen's steps were added, which made it 14, but that came after these results had been seen, so the gain is no test. It grew the metal in just 2 of 12 more that had been set aside as poorer tests. It grew a conducting nitride in 2 of 10 that did, and only from 450 °C. Of 28 that gave an oxide, another nitride or nothing, it wrongly grew the conductor in 11 (4 with that crowding), and nothing in 14. With O₂ or O₃ as the only co-reactant, all 12 processes of Co, Cu, Ni and W really gave oxides, but it gave the metal in 7. It was off by a mean 122 K (23% of the absolute temperature; +89 K with its sign) in 11 lowest reported temperatures of growth, most of all on the nitrides, against 79 K for guessing their median. In 11 temperatures of decomposition, many only bounds and none on Cu or Ni, it was off by 264 K (51%; +264 K), or 135 K (26%; +84 K) with graphite, against 66 K. Those figures count as 650 °C the 2 that didn't grow below that, and the 7 that didn't decompose (1 with graphite)."], "members": [{"member": "Al(C2H5)3", "note": "Any metal from the precursor by itself grows at this compound face's rates, though it would soon cover the face, so such growth may be false. The precursor's carbon has no sink in the model's main runs, so any that stays shuts the face, and limits the growth by assumption. A lack of deposition by the precursor alone, or a window's upper end, is therefore no sign that it's stable. In the other limit, if its carbon can also become graphite with no barrier, which may be too easy, the precursor alone first goes on depositing at 125 °C in rev-vdW-DF2. Only bare C atoms and chains become graphite, so any other fragments can jam the face, and delay that by over 100 K. In rev-vdW-DF2 at 250 to 400 °C a dose converts or removes nearly all of the main solid in the one layer within reach, so with a deeper reach it might go on. Near or below the simulated amounts of O*, DFT's layers rebuild the face or react, so their saturation is unsure, and a real face may go on reacting.", "rev-vdW-DF2": 0.0, "r²SCAN+rVV10": 0.0, "optB88-vdW": 0.0, "RPBE": 0.0}, {"member": "Al(CH3)2Cl and then H2", "note": "Any metal from the precursor by itself grows at this compound face's rates, though it would soon cover the face, so such growth may be false. The precursor's carbon has no sink in the model's main runs, so any that stays shuts the face, and limits the growth by assumption. A lack of deposition by the precursor alone, or a window's upper end, is therefore no sign that it's stable. In the other limit, if its carbon can also become graphite with no barrier, which may be too easy, the precursor alone first goes on depositing at 125 °C in rev-vdW-DF2. Only bare C atoms and chains become graphite, so any other fragments can jam the face, and delay that by over 100 K. In rev-vdW-DF2 at 375 to 400 °C a dose converts or removes nearly all of the main solid in the one layer within reach, so with a deeper reach it might go on. Near or below the simulated amounts of O*, DFT's layers rebuild the face or react, so their saturation is unsure, and a real face may go on reacting.", "rev-vdW-DF2": 0.0, "r²SCAN+rVV10": 0.0, "optB88-vdW": 0.0, "RPBE": 0.0}, {"member": "Al(CH3)3", "note": "Any metal from the precursor by itself grows at this compound face's rates, though it would soon cover the face, so such growth may be false. The precursor's carbon has no sink in the model's main runs, so any that stays shuts the face, and limits the growth by assumption. A lack of deposition by the precursor alone, or a window's upper end, is therefore no sign that it's stable. In the other limit, if its carbon can also become graphite with no barrier, which may be too easy, the precursor alone first goes on depositing at 125 °C in rev-vdW-DF2. Only bare C atoms and chains become graphite, so any other fragments can jam the face, and delay that by over 100 K. In r²SCAN+rVV10 the equations couldn't be integrated at some temperatures up to 400 °C, which count as giving no growth. Near or below the simulated amounts of C* and O*, DFT's layers rebuild the face or react, so their saturation is unsure, and a real face may go on reacting.", "rev-vdW-DF2": 0.0, "r²SCAN+rVV10": 0.0, "optB88-vdW": 0.0, "RPBE": 0.0}, {"member": "Al(CH3)3 and then H2", "note": "Any metal from the precursor by itself grows at this compound face's rates, though it would soon cover the face, so such growth may be false. The precursor's carbon has no sink in the model's main runs, so any that stays shuts the face, and limits the growth by assumption. A lack of deposition by the precursor alone, or a window's upper end, is therefore no sign that it's stable. In the other limit, if its carbon can also become graphite with no barrier, which may be too easy, the precursor alone first goes on depositing at 125 °C in rev-vdW-DF2. Only bare C atoms and chains become graphite, so any other fragments can jam the face, and delay that by over 100 K. At 250 to 275 °C in r²SCAN+rVV10; 375 °C in optB88-vdW the cycles don't settle, but swing, and their mean is given. Such swings need the model's uniform layer, and may not be real. Near or below the simulated amounts of O*, DFT's layers rebuild the face or react, so their saturation is unsure, and a real face may go on reacting.", "rev-vdW-DF2": 0.0, "r²SCAN+rVV10": 0.0, "optB88-vdW": 0.0, "RPBE": 0.0}, {"member": "Al(CH3CH(CH2)CH3)3", "note": "Any metal from the precursor by itself grows at this compound face's rates, though it would soon cover the face, so such growth may be false. The precursor's carbon has no sink in the model's main runs, so any that stays shuts the face, and limits the growth by assumption. A lack of deposition by the precursor alone, or a window's upper end, is therefore no sign that it's stable. In the other limit, if its carbon can also become graphite with no barrier, which may be too easy, the precursor alone first goes on depositing at 125 °C in rev-vdW-DF2. Only bare C atoms and chains become graphite, so any other fragments can jam the face, and delay that by over 100 K. At 325 to 350 °C in optB88-vdW the cycles don't settle, but swing, and their mean is given. Such swings need the model's uniform layer, and may not be real. In rev-vdW-DF2 at 250 to 400 °C a dose converts or removes nearly all of the main solid in the one layer within reach, so with a deeper reach it might go on. Near or below the simulated amounts of O*, DFT's layers rebuild the face or react, so their saturation is unsure, and a real face may go on reacting.", "rev-vdW-DF2": 0.0, "r²SCAN+rVV10": 0.0, "optB88-vdW": 0.0, "RPBE": 0.0}, {"member": "Al(N(CH3)2)3 and then H2", "note": "Any metal from the precursor by itself grows at this compound face's rates, though it would soon cover the face, so such growth may be false. The precursor's carbon has no sink in the model's main runs, so any that stays shuts the face, and limits the growth by assumption. A lack of deposition by the precursor alone, or a window's upper end, is therefore no sign that it's stable. In the other limit, if its carbon can also become graphite with no barrier, which may be too easy, the precursor alone first goes on depositing at 125 °C in rev-vdW-DF2. Only bare C atoms and chains become graphite, so any other fragments can jam the face, and delay that by over 100 K. At 275 °C in rev-vdW-DF2; 375 °C in optB88-vdW the cycles don't settle, but swing, and their mean is given. Such swings need the model's uniform layer, and may not be real. In rev-vdW-DF2 at 275 to 375 °C a dose converts or removes nearly all of the main solid in the one layer within reach, so with a deeper reach it might go on. Near or below the simulated amounts of O*, DFT's layers rebuild the face or react, so their saturation is unsure, and a real face may go on reacting.", "rev-vdW-DF2": 0.0, "r²SCAN+rVV10": 0.0, "optB88-vdW": 0.0, "RPBE": 0.0}, {"member": "AlCl3 and then H2", "note": "Any metal from the precursor by itself grows at this compound face's rates, though it would soon cover the face, so such growth may be false. The precursor's carbon has no sink in the model's main runs, so any that stays shuts the face, and limits the growth by assumption. A lack of deposition by the precursor alone, or a window's upper end, is therefore no sign that it's stable. In the other limit, if its carbon can also become graphite with no barrier, which may be too easy, the precursor alone first goes on depositing at 125 °C in rev-vdW-DF2. Only bare C atoms and chains become graphite, so any other fragments can jam the face, and delay that by over 100 K. Near or below the simulated amounts of O*, DFT's layers rebuild the face or react, so their saturation is unsure, and a real face may go on reacting.", "rev-vdW-DF2": 0.0, "r²SCAN+rVV10": 0.0, "optB88-vdW": 0.0, "RPBE": 0.0}, {"member": "AlH(CH3)2", "note": "Any metal from the precursor by itself grows at this compound face's rates, though it would soon cover the face, so such growth may be false. The precursor's carbon has no sink in the model's main runs, so any that stays shuts the face, and limits the growth by assumption. A lack of deposition by the precursor alone, or a window's upper end, is therefore no sign that it's stable. In the other limit, if its carbon can also become graphite with no barrier, which may be too easy, the precursor alone first goes on depositing at 125 °C in rev-vdW-DF2. Only bare C atoms and chains become graphite, so any other fragments can jam the face, and delay that by over 100 K. Near or below the simulated amounts of O*, DFT's layers rebuild the face or react, so their saturation is unsure, and a real face may go on reacting.", "rev-vdW-DF2": 0.0, "r²SCAN+rVV10": 0.0, "optB88-vdW": 0.0, "RPBE": 0.0}, {"member": "AlH3(N(CH3)3)", "note": "Any metal from the precursor by itself grows at this compound face's rates, though it would soon cover the face, so such growth may be false. The precursor's carbon has no sink in the model's main runs, so any that stays shuts the face, and limits the growth by assumption. A lack of deposition by the precursor alone, or a window's upper end, is therefore no sign that it's stable. In the other limit, if its carbon can also become graphite with no barrier, which may be too easy, the precursor alone first goes on depositing at 125 °C in rev-vdW-DF2. Only bare C atoms and chains become graphite, so any other fragments can jam the face, and delay that by over 100 K. In rev-vdW-DF2 at 225 to 375 °C a dose converts or removes nearly all of the main solid in the one layer within reach, so with a deeper reach it might go on. Near or below the simulated amounts of O*, DFT's layers rebuild the face or react, so their saturation is unsure, and a real face may go on reacting.", "rev-vdW-DF2": 0.0, "r²SCAN+rVV10": 0.0, "optB88-vdW": 0.0, "RPBE": 0.0}, {"member": "AlI3 and then H2", "note": "Any metal from the precursor by itself grows at this compound face's rates, though it would soon cover the face, so such growth may be false. The precursor's carbon has no sink in the model's main runs, so any that stays shuts the face, and limits the growth by assumption. A lack of deposition by the precursor alone, or a window's upper end, is therefore no sign that it's stable. In the other limit, if its carbon can also become graphite with no barrier, which may be too easy, the precursor alone first goes on depositing at 125 °C in rev-vdW-DF2. Only bare C atoms and chains become graphite, so any other fragments can jam the face, and delay that by over 100 K. Near or below the simulated amounts of O*, DFT's layers rebuild the face or react, so their saturation is unsure, and a real face may go on reacting.", "rev-vdW-DF2": 0.0, "r²SCAN+rVV10": 0.0, "optB88-vdW": 0.0, "RPBE": 0.0}], "agreement": {"margin": 25.0, "all methods but RPBE": {"on_each_member's_sign": {"agree": 0, "disagree": 0, "too_close_to_tell": 10}, "on_each_pair's_order": {"agree": 0, "disagree": 0, "too_close_to_tell": 45}}, "all methods": {"on_each_member's_sign": {"agree": 0, "disagree": 0, "too_close_to_tell": 10}, "on_each_pair's_order": {"agree": 0, "disagree": 0, "too_close_to_tell": 45}}, "r²SCAN+rVV10 against rev-vdW-DF2": {"on_each_member's_sign": {"agree": 0, "disagree": 0, "too_close_to_tell": 10}, "on_each_pair's_order": {"agree": 0, "disagree": 0, "too_close_to_tell": 45}, "mean_difference": 0.0, "mean_absolute_difference_as_percent_of_the_mean_size": null, "mean_absolute_difference_in_changes_between_members_as_percent_of_their_mean_size": null}, "optB88-vdW against rev-vdW-DF2": {"on_each_member's_sign": {"agree": 0, "disagree": 0, "too_close_to_tell": 10}, "on_each_pair's_order": {"agree": 0, "disagree": 0, "too_close_to_tell": 45}, "mean_difference": 0.0, "mean_absolute_difference_as_percent_of_the_mean_size": null, "mean_absolute_difference_in_changes_between_members_as_percent_of_their_mean_size": null}, "RPBE against rev-vdW-DF2": {"on_each_member's_sign": {"agree": 0, "disagree": 0, "too_close_to_tell": 10}, "on_each_pair's_order": {"agree": 0, "disagree": 0, "too_close_to_tell": 45}, "mean_difference": 0.0, "mean_absolute_difference_as_percent_of_the_mean_size": null, "mean_absolute_difference_in_changes_between_members_as_percent_of_their_mean_size": null}}}]}